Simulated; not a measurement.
{"film": "amorphous In–Ga–Zn oxide (In:Ga:Zn = 2:1:3)", "defect": "an oxygen vacancy", "series": "Oxygen vacancies in amorphous In–Ga–Zn oxide (In:Ga:Zn = 2:1:3), from site to site", "method": "Plane-wave PAW DFT in our DFT code, at the one k-point (¼, ¼, ¼) and at the film's own fixed lattice. r²SCAN found the structures, with the middle of a smooth cutoff at 330 eV in the searches and then at 540 eV. HSE06, DD-PBE0 and HISS are single points at those structures, at 510 eV. DD-PBE0 has 1/ε∞ = 0.26 of exact exchange, by the film's calculated ε∞, and HISS is a double range-separated hybrid. An even number of electrons was relaxed without spin, and then tested for a lower magnetic state in r²SCAN, but in the hybrids only at saddles with a narrow gap. \"HSE06, relaxed\" is no single point, but has each structure converged again in HSE06. At each charge DFT relaxed starting structures about the site, and for a full shell that stayed there a learned potential proposed more. The lowest form at the site was taken, which needn't be the lowest in the cell. Where hops were searched, it then settled, step by step, into any lower minimum that it reaches with its electrons kept, either over less than 0.2 eV or, if that minimum is no hop away, by a way no higher than its lowest hop. Values are for the settled form unless they say otherwise. A vacancy lies at that O site of the perfect film which is left over when all O are matched to those by the least movement, so it can move while trapped electrons stay on some of the same metals. An ionised one often settles at another site, and its main level then includes that move. Annealing, which wasn't done, would let an ionised one find lower sites and the glass close up further about it, and so raise its levels. A hop moves an O or H by over 1.5 Å to another site, or changes what an H is bonded to. It keeps any trapped electrons at every minimum and saddle on its way, and in r²SCAN has a barrier back of at least 0.15 eV. Its barrier is r²SCAN's highest saddle over the start, with no zero-point energy or correction for images. Where it has several, those within 0.1 eV of that one were tested too, and some lower ones, as where its prefactor is large. Its rate adds the waiting time over any of them that lengthens the wait by a quarter or more in some method. An untested one may still be the slowest. A rate is along that one way, and counts no time in any minimum but the start. A hop's end may fall further. A single hop may be undone, so these aren't the activation energies of diffusion. Climbing-image nudged elastic bands (NEBs) ran towards the likeliest neighbouring minima. A saddle was sought at each hump, and any that converged was relaxed down both sides, until saddles, or NEBs with no hump, joined the two ends, or a few rounds had run. The lowest hops found are given, with each sort of end in turn. Rates are from harmonic transition-state theory with quantum modes and no thermal expansion, times Skodje and Truhlar's tunnelling factor for a parabolic barrier. A prefactor is one saddle's rate divided by exp(−barrier/kT), so it includes the zero-point energy, which the barrier leaves out. Every method's rate has r²SCAN's prefactor, in which any other mode within 15 cm⁻¹ of zero counts as 15. The modes are the whole cell's, at the lower cutoff. Structures and charges are r²SCAN's. In, Ga and Zn count as bonded to O within 2.65, 2.35 and 2.5 Å, and to H within 2.45, 2.2 and 2.25. A bond to O is broken or made if it passes that by 0.15 Å on both sides. Coordinates are in Å from the O, the vacant site, the H or the middle of two H.", "film's_making": "The film is modelled by 7 cubic, periodic and stoichiometric cells of 162 atoms, with no surface and no hydrogen of their own. A learned potential cooled each from a melt, at 10 K/ps from 1,900 to 700 K, at no pressure. 3 more of this film's cells were dropped for beginning to crystallise. r²SCAN relaxed the cells to zero pressure, though a cube keeps a shear stress of about 1 GPa, and aged them: it put a vacancy (neutral, and +2) or a proton at each O, or a hydride beside each metal atom, relaxed, undid that and relaxed again, and kept any form that was over 0.04 eV lower with no O–O or metal–metal bond. A wider search can still find lower ones. A sputtered or ALD film isn't made so, and its structure may differ.", "known_errors": "At 34 sites r²SCAN's search was repeated with twice the effort and another seed. Of their 50 lowest barriers, 37 stayed within 0.05 eV. The rest moved by a median of 24%, and three several-fold, mostly as the defect began in another form. At the full cutoff and with opposite finite differences, 12 hops' r²SCAN prefactors moved by 0.08 of a decade (root mean square; 20%), but the harmonic approximation itself wasn't tested. Converged again in cells eight times as large, in r²SCAN at the lower cutoff, 61 barriers moved by 0.10 eV (root mean square; 12% of their mean), and most where the defect rearranges the film widely. Nine more had saddles whose filled level lay over r²SCAN's conduction edge or within 0.3 eV of it, and at least four of those ionised. Even with their electrons kept at the defect, the nine fell by 25% on average (17% in HSE06 at those structures), and two by over 75%. At the same structures, 31 r²SCAN barriers differed in VASP by 0.05 eV (root mean square; 6%). Against the RPA at the same structures, 36 barriers of defects with H were on average 12% lower in r²SCAN, and 7 to 8% in HSE06 and DD-PBE0, while HISS's scattered by 12%. For 24 of bare vacancies, the root mean square difference was 5% in HSE06 and DD-PBE0, 10% in r²SCAN and 14% in HISS. ", "lab_check": "We found no measured barrier or rate that is known to be this defect's, so these values are unchecked. Models of films' anneals and transistors' drift that were built on like calculations have missed their tests against measurements.", "cell": {"atoms": "In24 Ga12 Zn36 O90", "side_Å": 12.56, "film's_density_g/cm³": 6.06}, "site": "cell 1, site 117 (In2Zn), an O that was chosen at random, apart from its cell's others", "charges": [{"charge": "+2", "start": {"vacant_O_site_in_the_perfect_film": {"its_metals_(and_how_many_O_each_has)": "Zn at 1.89 Å (4 O), In at 2.05 Å (6 O), In at 2.12 Å (6 O)", "Bader_charge_e": -1.28, "electron's_potential_energy_over_the_mean_at_O_eV": 0.83}}, "search": "12 relaxations at neighbouring places, 17 NEBs and 16 saddles", "hops": [{"hop": "the vacancy moves", "saddles_on_the_way": 1, "film's_change": {"furthest_move": "O by 1.62 Å", "move_over_0.5_Å": "3 O and 3 Zn", "bonds_broken": "3 Zn–O", "bonds_made": "2 In–O and 3 Zn–O"}, "saddle": {"its_unstable_mode_moves_most": "O", "moving_O's_metals": "In at 2.02 Å (5 O), In at 2.07 Å (5 O)", "atoms_within_3.5_Å_of_the_moving_O_xyz": "O 0.00 0.00 0.00; In 0.09 0.59 -1.93; In -1.38 -1.44 0.58; Zn 1.22 2.15 0.67; O 2.16 1.28 -1.14; O -1.98 -0.09 2.01; Zn 1.82 -2.05 1.35; In -1.79 1.93 1.72; O 2.65 1.12 1.41; O 0.18 2.24 2.44; O 0.89 -0.88 -3.14; O -2.04 0.38 -2.73; O -1.17 -3.00 -1.20; Ga 3.44 0.17 -0.18", "imaginary_wavenumber_cm⁻¹": 86}, "end": {"metals_about_the_emptied_site": "In2Zn"}, "end_over_the_start_eV": {"r²SCAN": 0.2, "HSE06": 0.23, "DD-PBE0": 0.23, "HISS": 0.24, "HSE06, relaxed": 0.23}, "barrier_eV": {"r²SCAN": 0.42, "HSE06": 0.41, "DD-PBE0": 0.41, "HISS": 0.42, "HSE06, relaxed": 0.4}, "barrier's_range_across_methods": {"eV": 0.02, "percent_of_their_mean": 4}, "zero-point_change_eV": 0.0, "rates": {"100 °C": {"prefactor_THz": 3.9, "log10_of_the_rate_per_second": {"r²SCAN": 6.9, "HSE06": 7.1, "DD-PBE0": 7.1, "HISS": 6.9, "HSE06, relaxed": 7.1}, "range_in_decades": 0.2}, "250 °C": {"prefactor_THz": 4.1, "log10_of_the_rate_per_second": {"r²SCAN": 8.6, "HSE06": 8.7, "DD-PBE0": 8.7, "HISS": 8.6, "HSE06, relaxed": 8.7}, "range_in_decades": 0.2}, "400 °C": {"prefactor_THz": 4.3, "log10_of_the_rate_per_second": {"r²SCAN": 9.5, "HSE06": 9.6, "DD-PBE0": 9.6, "HISS": 9.5, "HSE06, relaxed": 9.6}, "range_in_decades": 0.1}}}, {"hop": "the vacancy moves", "saddles_on_the_way": 1, "film's_change": {"furthest_move": "O by 1.94 Å", "move_over_0.5_Å": "2 O and 2 Zn", "bonds_broken": "3 Zn–O", "bonds_made": "1 In–O and 4 Zn–O"}, "saddle": {"its_unstable_mode_moves_most": "O", "moving_O's_metals": "In at 2.03 Å (5 O), In at 2.05 Å (5 O), Zn at 2.17 Å (5 O)", "atoms_within_3.5_Å_of_the_moving_O_xyz": "O 0.00 0.00 0.00; In 0.09 1.89 0.75; In 0.51 -1.92 -0.53; Zn -1.25 0.27 -1.75; O -1.45 2.00 -0.89; O -1.46 -1.71 -1.44; Zn -1.68 -0.39 2.12; O 2.36 -1.21 -1.19; O -1.67 1.51 1.96; O -3.02 -0.46 0.56; O 0.53 -2.87 1.36; Zn -2.85 1.53 0.39; O 2.05 2.09 1.54; In 2.05 0.28 -2.63; O -0.11 0.16 -3.42", "imaginary_wavenumber_cm⁻¹": 144}, "end": {"metals_about_the_emptied_site": "In2Zn"}, "end_over_the_start_eV": {"r²SCAN": -0.48, "HSE06": -0.45, "DD-PBE0": -0.45, "HISS": -0.36, "HSE06, relaxed": -0.46}, "barrier_eV": {"r²SCAN": 0.54, "HSE06": 0.56, "DD-PBE0": 0.57, "HISS": 0.62, "HSE06, relaxed": 0.55}, "barrier's_range_across_methods": {"eV": 0.08, "percent_of_their_mean": 13}, "zero-point_change_eV": -0.02, "rates": {"100 °C": {"prefactor_THz": 13.0, "log10_of_the_rate_per_second": {"r²SCAN": 5.8, "HSE06": 5.5, "DD-PBE0": 5.5, "HISS": 4.7, "HSE06, relaxed": 5.6}, "range_in_decades": 1.0}, "250 °C": {"prefactor_THz": 12.0, "log10_of_the_rate_per_second": {"r²SCAN": 7.9, "HSE06": 7.7, "DD-PBE0": 7.6, "HISS": 7.1, "HSE06, relaxed": 7.7}, "range_in_decades": 0.7}, "400 °C": {"prefactor_THz": 12.0, "log10_of_the_rate_per_second": {"r²SCAN": 9.0, "HSE06": 8.9, "DD-PBE0": 8.8, "HISS": 8.4, "HSE06, relaxed": 8.9}, "range_in_decades": 0.6}}}, {"hop": "the vacancy moves", "saddles_on_the_way": 1, "at_the_highest": "a rearrangement on the way", "film's_change": {"furthest_move": "O by 1.60 Å", "move_over_0.5_Å": "4 O and 2 Zn", "bonds_broken": "1 In–O, 1 Ga–O and 3 Zn–O", "bonds_made": "3 In–O and 3 Zn–O"}, "saddle": {"its_unstable_mode_moves_most": "O", "moving_O's_metals": "In at 2.06 Å (5 O), In at 2.17 Å (6 O), Zn at 2.38 Å (4 O)", "atoms_within_3.5_Å_of_the_moving_O_xyz": "O 0.00 0.00 0.00; In 0.24 -2.04 -0.11; In 0.65 2.06 -0.16; Zn 1.54 -0.13 1.81; In -1.58 -0.28 -2.21; O 2.39 -1.31 0.40; O 1.58 1.78 1.74; O -1.89 -2.13 -0.92; O -1.47 2.76 0.20; O -2.86 0.81 -1.02; O 2.64 1.59 -0.93; Ga 3.25 -0.12 -0.72; O 0.30 2.70 -2.09; In -2.97 1.50 1.02", "imaginary_wavenumber_cm⁻¹": 156}, "end": {"metals_about_the_emptied_site": "In3Zn"}, "end_over_the_start_eV": {"r²SCAN": 0.54, "HSE06": 0.55, "DD-PBE0": 0.55, "HISS": 0.56, "HSE06, relaxed": 0.54}, "barrier_eV": {"r²SCAN": 0.75, "HSE06": 0.75, "DD-PBE0": 0.75, "HISS": 0.72, "HSE06, relaxed": 0.74}, "barrier's_range_across_methods": {"eV": 0.04, "percent_of_their_mean": 5}, "zero-point_change_eV": 0.0, "rates": {"100 °C": {"prefactor_THz": 22.0, "log10_of_the_rate_per_second": {"r²SCAN": 3.2, "HSE06": 3.3, "DD-PBE0": 3.3, "HISS": 3.7, "HSE06, relaxed": 3.3}, "range_in_decades": 0.5}, "250 °C": {"prefactor_THz": 24.0, "log10_of_the_rate_per_second": {"r²SCAN": 6.1, "HSE06": 6.2, "DD-PBE0": 6.2, "HISS": 6.5, "HSE06, relaxed": 6.2}, "range_in_decades": 0.3}, "400 °C": {"prefactor_THz": 26.0, "log10_of_the_rate_per_second": {"r²SCAN": 7.8, "HSE06": 7.8, "DD-PBE0": 7.8, "HISS": 8.0, "HSE06, relaxed": 7.8}, "range_in_decades": 0.3}}}]}, {"charge": "0", "start": {"vacant_O_site_in_the_perfect_film": {"its_metals_(and_how_many_O_each_has)": "Zn at 1.89 Å (4 O), In at 2.05 Å (6 O), In at 2.12 Å (6 O)", "Bader_charge_e": -1.28, "electron's_potential_energy_over_the_mean_at_O_eV": 0.83}, "trapped_electrons": {"of_the_highest_filled_level": "Zn with 3 O has 16% (and gains 0.41 e), In with 5 O has 15% (and gains 0.50 e), In with 5 O has 5% (and gains 0.19 e)", "closest_of_those_metals": "Zn–In at 2.71 Å, against 3.01 in the perfect film"}}, "search": "13 relaxations at neighbouring places, 16 NEBs and 14 saddles", "ionising": "It can give electrons to the conduction band. In r²SCAN the lowest such way found has its top 0.03 eV over the start. That is only an upper bound, and has no rate, since the band lies well over its true edge at this k-point.", "hops": "None with a converged saddle and its electrons trapped all the way was found within about 3.5 eV, which doesn't show that there is none."}], "note_on_the_runs": "A run of rough relaxations has up to four, with the time of all and the steps of the longest.", "run_times": ["rough r²SCAN relaxations of a search, in our DFT code, 7 runs (161 atoms): 46 to 435 s each on 8 vCPUs (AMD EPYC).", "rough r²SCAN bands, with their saddles and descents, in our DFT code, 33 runs (161 atoms): 66 to 1,392 s each on 8 vCPUs (AMD EPYC, Intel Xeon).", "r²SCAN saddle search and single point, in our DFT code, 4 runs (161 atoms): 161 to 369 s each on 8 vCPUs (AMD EPYC, Intel Xeon).", "single points in HSE06, DD-PBE0, HISS, with the search for lower states, in our DFT code, 4 runs (161 atoms): 39 to 53 s each on one H100.", "HSE06 saddle search and single point, in our DFT code (161 atoms): 26 s on one H100.", "r²SCAN relaxation and single point, in our DFT code, 3 runs (161 atoms): 141 to 417 s each on 8 vCPUs (AMD EPYC, Intel Xeon).", "HSE06 relaxation and single point, in our DFT code, 3 runs (161 atoms): 22 to 30 s each on one H100.", "the whole cell's rough r²SCAN force constants, by finite differences, in our DFT code, 4 runs (161 atoms): 10,501 to 23,850 s each on 4 vCPUs (AMD EPYC, Intel Xeon).", "single points in HSE06, DD-PBE0, HISS, with the search for lower states, in our DFT code, 2 runs (161 atoms): 588 to 842 s each on 16 vCPUs (AMD EPYC).", "HSE06 saddle search and single point, in our DFT code, 2 runs (161 atoms): 502 to 592 s each on 16 vCPUs (AMD EPYC)."]}